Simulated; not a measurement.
{"material": "P4₂/mnm IrO₂(101) on R-3c IrF₃(11-20)", "family": "metals on semiconductors and insulators", "design": {"substrate": "IrF3", "film": "IrO2", "fit": 1}, "method": "One abrupt interface between two stoichiometric slabs in vacuum, at 0 K, with the film strained to the substrate. Indices are on the axes of each space group's standard setting. Each crystal was relaxed beforehand in r²SCAN+rVV10 in VASP. The learned potential PET-MAD ranked its faces and endings, and with D3 chose the arrangement, and but for magnetic metals and some other magnets set the film's thinning and inner displacements and each slab's far face, which DFT holds as they are. r²SCAN+rVV10 in our DFT code (PAW, 480 eV, dipole correction) relaxed up to 6 Å on each side of the interface, and the same atoms of each slab alone, for up to three pairs of endings. The values are those of the pair with the highest work of separation less the cost of its two cuts, which is the potential's less what the bare slabs gain in DFT. That pair's bare substrate is then looked up in a table, made once beforehand, of the slabs that this library's calculations relaxed for the same cut of that face. The lowest in the same cell and on the same k-mesh is taken, unless one on another mesh, or in a smaller cell that tiles this one, is clearly lower. Any with more paired anions is passed over. The table's slab is run as it stands, in this cell and on this k-mesh, and here it's 0.23 J/m² lower than the search's own. So the work of separation, the substrate's bare levels and the dipole are that slab's. The bare film is the search's own, and may not be its lowest. The field that carries the joined cell's band edges to the interface is still fitted with the search's own slab. Band edges are those of the unstrained bulk crystals in HSE06, plus any spin–orbit shift, lined up by the atoms' potentials in each slab's middle, and followed to the interface along any field there. The spin–orbit shifts of IrF₃ are from r²SCAN in VASP.", "check_against_measurements": {"summary": "The barriers were compared with published measurements on 249 pairs, whatever face was measured and with a pair's two barriers related by its measured gap, and were 0.45 eV off for electrons and 0.53 for holes (root mean square), with the largest misses on wide gaps. Their differences between two substrates under one metal beat predicting none, though for electrons only narrowly without the gaps of over 5 eV, but those between two metals on one substrate didn't: they were 0.44 eV off against 0.38, though 70% of those measured at 0.2 eV or more had the right sign. The works were compared with those of 62 pairs, mostly from liquid drops on ceramics or glass and then raised by 28% (the median by which the solid metals' calculated surface energies exceed their liquids' measured surface tensions), and were 0.76 J/m² too high on average, most of all on nitrides, SiC and diamond, and their differences were worse than predicting none (1.04 against 0.54 J/m²). The dipole is unchecked. Where two metals' barriers were calculated to differ by 0.65 eV or more, the measured difference was typically a third of that, so a ranking of metals is the calculation's, and may not hold in real contacts. The 25 electron barriers that were calculated at 0.6 eV or less, with 1.5 eV or more for holes, were 0.5 eV too low on average. About a fifth of the library was added after this comparison: most of its magnets, ordered alloys and semimetals, every crystal of over 24 atoms, and those with Pr, Nd or a noble gas. Eleven electron barriers with those metals, seven of them Cr's, were then 0.77 eV off, or 0.43 without Cr on BN, which was 2.2 eV too low. Three more were stopped unfinished.", "properties": {"electron barrier": {"bar": "missed, with an error in a change of substrate of 0.63 eV, against a bar of 0.40 and 1.31 for predicting no change", "least_change_taken_as_resolved": "0.65 eV"}, "hole barrier": {"bar": "missed, with an error in a change of substrate of 0.80 eV, against a bar of 0.40 and 1.71 for predicting no change", "least_change_taken_as_resolved": "0.8 eV"}}, "failed": {"a barrier's change between two metals on one substrate": "an error of 0.44 eV, against a bar of 0.40 and 0.38 for predicting no change", "work of separation": "an error in a change of 1.04 J/m², against a bar of 0.45 and 0.54 for predicting no change"}}, "known_limit": "Against measurements of liquid metals on crystals with a gap, this method's works of separation did worse than predicting no change. They are those of ideal, clean faces, and can be many times the measured ones, above all on diamond, SiC and nitrides. Our DFT code often warns that a k-mesh, which is shifted off Γ, lacks the crystal's symmetry. For 107 bulk crystals with that warning, the HSE06 gaps were within 0.1 eV of VASP's. Its effect on the slabs is untested.", "warnings": ["Nothing tests how far the two crystals would react in time, or whether this interface could be grown. Other faces, endings or oxygen contents can give very different values."], "caution": "Some of these results are doubtful; see the notes after them.", "substrate": {"formula": "IrF3", "space_group": "R-3c", "lattice_lengths_A": [4.888, 4.888, 13.604], "face": "(11-20)", "cells_in_the_ending": 1, "outer_planes_before_relaxing": "F, F₂ at 0.8 Å, Ir₂ at 1.7 Å, F₃ at 2.5 Å (the cut goes through a plane of F₃, and leaves it partly filled, with F)", "on_the_relaxed_bare_face": "each element's outermost atom lies at a depth of 0.0 Å for F and 1.5 Å for Ir", "hse06_gap_eV": 3.23, "r2scan_rvv10_gap_without_spin_orbit_coupling_eV": 1.74, "spin_orbit_coupling_included": true, "bare_ionisation_energy_eV": 8.36, "bare_electron_affinity_eV": 5.13}, "film": {"formula": "IrO2", "space_group": "P4_2/mnm", "lattice_lengths_A": [4.47, 4.47, 3.159], "face": "(101)", "cells_in_the_ending": 1, "outer_planes_before_relaxing": "O₂, Ir₂ at 0.8 Å, O₂ at 1.6 Å, O₂ at 2.6 Å", "on_the_relaxed_bare_face": "each element's outermost atom lies at a depth of 0.0 Å for O and 0.7 Å for Ir", "note": "The lattice lengths are the unstrained crystal's, and the bare levels the strained film's.", "bare_work_function_eV": 5.37}, "fit": "3 cells of IrO₂(101) on 2 of IrF₃(11-20), with [11-1] along [2-201], in 76.8 Å² and 218 atoms; the film is strained by +3.1% and +1.4% in the plane and −1.7% along its normal", "values": {"electron_barrier_eV": 2.02, "hole_barrier_eV": 1.21, "work_of_separation_J_per_m2": 2.88, "shortest_distance_across_A": 1.99, "interface_dipole_eV": -1.77}, "standard_errors": {}, "definitions": {"electron_barrier_eV": "The substrate's conduction edge less the Fermi level.", "hole_barrier_eV": "The Fermi level less the substrate's valence edge.", "work_of_separation_J_per_m2": "The energy to part the interface into two relaxed slabs, with the film still strained.", "shortest_distance_across_A": "The shortest distance between an atom of the substrate and one of the film.", "interface_dipole_eV": "How far joining raises the film's levels against the substrate's, from where a common vacuum level puts them."}, "search": ["the learned potential PET-MAD, with D3's dispersion, relaxed 32 placings of 3 pairs of endings, and has a work of separation of 3.28 J/m² for this one, against its own bare slabs", "IrF₃ ends, before relaxing and in one cell of its face, in F, F₂ at 0.8 Å, Ir₂ at 1.7 Å, F₃ at 2.5 Å (the cut goes through a plane of F₃, and leaves it partly filled, with F)", "IrO₂ ends, before relaxing and in one cell of its face, in O₂, Ir₂ at 0.8 Å, O₂ at 1.6 Å, O₂ at 2.6 Å"], "other_endings": ["with IrF₃ ending in F₃, Ir₂ at 0.9 Å, F₃ at 1.7 Å, F₃ at 2.5 Å, the search's own cells rank 0.13 J/m² behind in the same DFT, and that pair was taken no further"], "bonding": "shortest distance across 1.99 Å (O–Ir, the film's atom first); contacts within 1.17 times their covalent radii and 0.7 Å of both atoms' shortest: O–Ir 5.2 per nm² at 1.99–2.03 Å, Ir–F 7.8 per nm² at 2.05–2.14 Å", "structure": {"cell_A": [[0.867, 7.188, 0.0], [-10.682, 0.0, 0.0], [0.0, 0.0, 46.08]], "symbols": "F F F Ir Ir F F F F F F Ir Ir F F F F F F Ir Ir F F F F F F Ir Ir F F F F F F Ir Ir F F F F F F Ir Ir F F F F F F Ir Ir F F F F F F Ir Ir F F F F F F Ir Ir F F F F F F Ir Ir F F F F F F Ir Ir F F F F F F Ir Ir F F F F F F Ir Ir F F F F F F Ir Ir F F F F F F Ir Ir F F F F F F Ir Ir F F F O O Ir Ir O O O O Ir Ir O O O O Ir Ir O O O O Ir Ir O O O O Ir Ir O O O O Ir Ir O O O O Ir Ir O O O O Ir Ir O O O O Ir Ir O O O O Ir Ir O O O O Ir Ir O O O O Ir Ir O O O O Ir Ir O O O O Ir Ir O O O O Ir Ir O O", "substrate_atoms": 128, "positions_from_the_learned_potential_A": [[-1.8, 1.28, 7.04], [-1.94, 5.34, 7.45], [-4.32, 0.66, 7.55], [-2.7, 0.05, 8.32], [-2.25, 3.47, 8.31], [-4.0, 4.14, 9.02], [-0.1, 6.52, 9.13], [-2.59, 1.76, 9.3], [0.11, 1.78, 9.88], [-2.82, 6.41, 9.88], [-1.33, 4.19, 9.94], [0.42, 3.57, 10.74], [-9.82, 7.15, 10.74], [-1.71, 0.62, 11.57], [-3.19, 2.97, 11.57], [-9.99, 5.35, 11.6], [-2.0, 5.39, 12.36], [-0.5, 2.98, 12.42], [-4.39, 0.62, 12.4], [-1.8, 7.19, 13.22], [-2.24, 3.59, 13.22], [-3.97, 4.23, 14.01], [-0.07, 6.55, 14.01], [-2.45, 1.8, 14.09], [0.22, 1.8, 14.8], [-2.74, 6.55, 14.88], [-1.3, 4.23, 14.88], [0.43, 3.59, 15.67], [0.87, 7.19, 15.67], [-1.73, 0.64, 16.46], [-3.18, 2.96, 16.46], [0.65, 5.39, 16.53], [-2.02, 5.39, 17.25], [-0.51, 2.96, 17.32], [-4.4, 0.64, 17.32], [-1.8, 7.19, 18.11], [-2.24, 3.59, 18.11], [-3.97, 4.23, 18.9], [-0.07, 6.55, 18.9], [-2.45, 1.8, 18.98], [0.22, 1.8, 19.69], [-2.74, 6.55, 19.77], [-1.3, 4.23, 19.77], [0.43, 3.59, 20.56], [0.87, 7.19, 20.56], [-1.73, 0.61, 21.36], [-3.17, 2.99, 21.35], [-10.03, 5.39, 21.42], [-2.02, 5.39, 22.18], [-0.51, 2.96, 22.22], [-4.38, 0.64, 22.21], [-2.66, 0.01, 23.04], [-2.24, 3.59, 23.03], [-3.99, 4.22, 23.8], [-0.06, 6.56, 23.83], [-2.46, 1.8, 23.9], [-10.32, 1.72, 24.62], [-2.74, 6.69, 24.74], [-1.32, 4.1, 24.73], [-4.98, 3.63, 25.48], [-5.37, 0.11, 25.52], [-3.32, 2.95, 26.36], [-4.65, 5.44, 26.34], [-1.55, 0.7, 26.34], [-7.14, 1.28, 7.04], [-7.28, 5.34, 7.45], [-9.66, 0.66, 7.55], [-8.04, 0.05, 8.32], [-7.6, 3.47, 8.31], [-9.34, 4.14, 9.02], [-5.44, 6.52, 9.13], [-7.93, 1.76, 9.3], [-5.23, 1.78, 9.88], [-8.16, 6.41, 9.88], [-6.67, 4.19, 9.94], [-4.92, 3.57, 10.74], [-4.48, 7.15, 10.74], [-7.06, 0.62, 11.57], [-8.54, 2.97, 11.57], [-4.65, 5.35, 11.6], [-7.34, 5.39, 12.36], [-5.84, 2.98, 12.42], [-9.73, 0.62, 12.4], [-7.14, 7.19, 13.22], [-7.58, 3.59, 13.22], [-9.31, 4.23, 14.01], [-5.41, 6.55, 14.01], [-7.79, 1.8, 14.09], [-5.12, 1.8, 14.8], [-8.08, 6.55, 14.88], [-6.64, 4.23, 14.88], [-4.91, 3.59, 15.67], [-4.47, 7.19, 15.67], [-7.07, 0.64, 16.46], [-8.52, 2.96, 16.46], [-4.69, 5.39, 16.53], [-7.36, 5.39, 17.25], [-5.85, 2.96, 17.32], [-9.74, 0.64, 17.32], [-7.14, 7.19, 18.11], [-7.58, 3.59, 18.11], [-9.31, 4.23, 18.9], [-5.41, 6.55, 18.9], [-7.79, 1.8, 18.98], [-5.12, 1.8, 19.69], [-8.08, 6.55, 19.77], [-6.64, 4.23, 19.77], [-4.91, 3.59, 20.56], [-4.47, 7.19, 20.56], [-7.07, 0.65, 21.35], [-8.53, 2.94, 21.36], [-4.69, 5.39, 21.42], [-7.36, 5.39, 22.14], [-5.86, 2.98, 22.21], [-9.74, 0.61, 22.22], [-7.13, 7.18, 23.0], [-7.6, 3.6, 23.01], [-9.33, 4.15, 23.84], [-5.37, 6.64, 23.79], [-7.78, 1.79, 23.87], [-5.23, 1.88, 24.63], [-8.04, 6.47, 24.64], [-6.67, 4.3, 24.64], [-10.25, 3.48, 25.53], [-9.71, 7.17, 25.49], [-8.45, 3.04, 26.3], [0.55, 5.36, 26.32], [-7.17, 0.53, 26.3], [-9.48, 4.92, 39.04], [-8.36, 2.29, 39.03], [-9.85, 3.19, 38.27], [-6.65, 1.86, 38.27], [-6.66, 3.83, 37.53], [-7.76, 6.46, 37.53], [-7.43, 1.72, 36.5], [-9.38, 3.82, 36.49], [-7.15, 7.16, 35.76], [-7.55, 3.59, 35.76], [-7.7, 5.44, 34.98], [-5.77, 3.31, 34.98], [-8.47, 3.31, 33.99], [-7.37, 0.67, 33.99], [-8.99, 1.57, 33.21], [-8.56, 5.17, 33.21], [-5.69, 2.23, 32.41], [-6.77, 4.89, 32.42], [-9.43, 4.91, 31.44], [-8.36, 2.24, 31.43], [-9.96, 3.18, 30.66], [-6.58, 1.95, 30.62], [-6.66, 3.82, 29.83], [-7.76, 6.48, 29.85], [-7.48, 1.66, 28.83], [-9.31, 3.88, 28.91], [-0.34, 4.76, 28.18], [-7.53, 3.56, 28.07], [-7.55, 5.34, 27.34], [-5.76, 3.12, 27.24], [-6.5, 0.13, 39.04], [-4.51, 4.69, 39.03], [-6.0, 5.59, 38.27], [-2.8, 4.26, 38.27], [-2.81, 6.22, 37.53], [-4.78, 1.67, 37.53], [-3.58, 4.11, 36.5], [-5.53, 6.22, 36.49], [-4.17, 2.37, 35.76], [-3.7, 5.98, 35.76], [-4.71, 0.65, 34.98], [-1.92, 5.71, 34.98], [-4.62, 5.71, 33.99], [-3.52, 3.06, 33.99], [-5.14, 3.97, 33.21], [-5.58, 0.38, 33.21], [-1.84, 4.63, 32.44], [-3.79, 0.1, 32.43], [-6.46, 0.1, 31.44], [-4.53, 4.63, 31.44], [-6.14, 5.56, 30.65], [-2.73, 4.34, 30.68], [-2.82, 6.21, 29.91], [-4.78, 1.65, 29.86], [-3.64, 4.04, 28.94], [-5.47, 6.24, 28.89], [-7.13, 7.04, 28.07], [-3.62, 5.9, 28.18], [-4.53, 0.53, 27.28], [-1.92, 5.53, 27.43], [-2.65, 2.52, 39.04], [-0.66, 7.08, 39.03], [-3.02, 0.8, 38.27], [-9.63, 6.65, 38.27], [-10.51, 1.43, 37.53], [-0.93, 4.07, 37.53], [0.27, 6.51, 36.5], [-2.55, 1.43, 36.49], [-0.32, 4.76, 35.76], [-0.72, 1.19, 35.76], [-0.86, 3.04, 34.98], [-9.62, 0.92, 34.98], [-1.63, 0.92, 33.99], [0.33, 5.46, 33.99], [-1.29, 6.37, 33.21], [-1.73, 2.77, 33.21], [-8.65, 7.03, 32.42], [0.07, 2.49, 32.43], [-2.6, 2.49, 31.45], [-0.66, 7.05, 31.45], [-3.14, 0.78, 30.66], [-9.55, 6.78, 30.66], [-10.5, 1.45, 29.87], [-0.93, 4.06, 29.9], [0.16, 6.52, 28.95], [-2.48, 1.49, 28.92], [-4.13, 2.29, 28.12], [-0.68, 1.18, 28.13], [-0.55, 3.02, 27.25], [-9.69, 0.61, 27.19]], "relaxed_positions_A": [[-1.8, 1.28, 7.04], [-1.94, 5.34, 7.45], [-4.32, 0.66, 7.55], [-2.7, 0.05, 8.32], [-2.25, 3.47, 8.31], [-4.0, 4.14, 9.02], [-0.1, 6.52, 9.13], [-2.59, 1.76, 9.3], [0.11, 1.78, 9.88], [-2.82, 6.41, 9.88], [-1.33, 4.19, 9.94], [0.42, 3.57, 10.74], [-9.82, 7.15, 10.74], [-1.71, 0.62, 11.57], [-3.19, 2.97, 11.57], [-9.99, 5.35, 11.6], [-2.0, 5.39, 12.36], [-0.5, 2.98, 12.42], [-4.39, 0.62, 12.4], [-1.8, 7.19, 13.22], [-2.24, 3.59, 13.22], [-3.97, 4.23, 14.01], [-0.07, 6.55, 14.01], [-2.45, 1.8, 14.09], [0.22, 1.8, 14.8], [-2.74, 6.55, 14.88], [-1.3, 4.23, 14.88], [0.43, 3.59, 15.67], [0.87, 7.19, 15.67], [-1.73, 0.64, 16.46], [-3.18, 2.96, 16.46], [0.65, 5.39, 16.53], [-2.02, 5.39, 17.25], [-0.51, 2.96, 17.32], [-4.4, 0.64, 17.32], [-1.8, 7.19, 18.11], [-2.24, 3.59, 18.11], [-3.97, 4.23, 18.9], [-0.07, 6.55, 18.9], [-2.45, 1.8, 18.98], [0.22, 1.8, 19.69], [-2.74, 6.55, 19.77], [-1.3, 4.23, 19.77], [0.43, 3.59, 20.56], [0.87, 7.19, 20.56], [-1.74, 0.6, 21.36], [-3.16, 2.99, 21.34], [-10.03, 5.39, 21.42], [-2.02, 5.39, 22.17], [-0.51, 2.96, 22.22], [-4.39, 0.65, 22.21], [-2.67, 0.0, 23.04], [-2.24, 3.59, 23.02], [-3.99, 4.22, 23.78], [-0.07, 6.55, 23.83], [-2.45, 1.8, 23.9], [-10.34, 1.73, 24.59], [-2.75, 6.68, 24.74], [-1.32, 4.11, 24.73], [-4.98, 3.63, 25.47], [-5.38, 0.12, 25.51], [-3.32, 2.95, 26.34], [-4.67, 5.45, 26.33], [-1.56, 0.71, 26.32], [-7.14, 1.28, 7.04], [-7.28, 5.34, 7.45], [-9.66, 0.66, 7.55], [-8.04, 0.05, 8.32], [-7.6, 3.47, 8.31], [-9.34, 4.14, 9.02], [-5.44, 6.52, 9.13], [-7.93, 1.76, 9.3], [-5.23, 1.78, 9.88], [-8.16, 6.41, 9.88], [-6.67, 4.19, 9.94], [-4.92, 3.57, 10.74], [-4.48, 7.15, 10.74], [-7.06, 0.62, 11.57], [-8.54, 2.97, 11.57], [-4.65, 5.35, 11.6], [-7.34, 5.39, 12.36], [-5.84, 2.98, 12.42], [-9.73, 0.62, 12.4], [-7.14, 7.19, 13.22], [-7.58, 3.59, 13.22], [-9.31, 4.23, 14.01], [-5.41, 6.55, 14.01], [-7.79, 1.8, 14.09], [-5.12, 1.8, 14.8], [-8.08, 6.55, 14.88], [-6.64, 4.23, 14.88], [-4.91, 3.59, 15.67], [-4.47, 7.19, 15.67], [-7.07, 0.64, 16.46], [-8.52, 2.96, 16.46], [-4.69, 5.39, 16.53], [-7.36, 5.39, 17.25], [-5.85, 2.96, 17.32], [-9.74, 0.64, 17.32], [-7.14, 7.19, 18.11], [-7.58, 3.59, 18.11], [-9.31, 4.23, 18.9], [-5.41, 6.55, 18.9], [-7.79, 1.8, 18.98], [-5.12, 1.8, 19.69], [-8.08, 6.55, 19.77], [-6.64, 4.23, 19.77], [-4.91, 3.59, 20.56], [-4.47, 7.19, 20.56], [-7.07, 0.65, 21.34], [-8.53, 2.94, 21.36], [-4.7, 5.39, 21.42], [-7.37, 5.39, 22.13], [-5.86, 2.98, 22.21], [-9.75, 0.61, 22.22], [-7.13, 7.19, 22.99], [-7.6, 3.6, 23.01], [-9.33, 4.17, 23.83], [-5.37, 6.64, 23.78], [-7.78, 1.8, 23.87], [-5.22, 1.88, 24.61], [-8.04, 6.48, 24.63], [-6.67, 4.31, 24.64], [-10.25, 3.48, 25.52], [-9.71, 7.18, 25.47], [-8.45, 3.03, 26.27], [0.56, 5.36, 26.31], [-7.17, 0.55, 26.27], [-9.48, 4.91, 38.98], [-8.36, 2.28, 38.98], [-9.85, 3.18, 38.22], [-6.65, 1.85, 38.22], [-6.65, 3.82, 37.48], [-7.76, 6.45, 37.48], [-7.42, 1.71, 36.44], [-9.37, 3.81, 36.44], [-7.15, 7.15, 35.71], [-7.54, 3.58, 35.71], [-7.69, 5.43, 34.93], [-5.76, 3.3, 34.93], [-8.46, 3.3, 33.93], [-7.36, 0.66, 33.93], [-8.99, 1.56, 33.15], [-8.56, 5.16, 33.15], [-5.69, 2.22, 32.37], [-6.76, 4.88, 32.38], [-9.43, 4.91, 31.4], [-8.36, 2.24, 31.38], [-9.95, 3.17, 30.62], [-6.58, 1.94, 30.58], [-6.65, 3.81, 29.8], [-7.75, 6.47, 29.82], [-7.48, 1.67, 28.8], [-9.31, 3.89, 28.87], [-0.34, 4.76, 28.16], [-7.52, 3.57, 28.05], [-7.57, 5.35, 27.31], [-5.75, 3.12, 27.24], [-6.49, 0.12, 38.98], [-4.51, 4.68, 38.98], [-6.0, 5.58, 38.22], [-2.8, 4.25, 38.22], [-2.8, 6.21, 37.48], [-4.77, 1.66, 37.48], [-3.58, 4.1, 36.44], [-5.52, 6.21, 36.44], [-4.16, 2.36, 35.71], [-3.69, 5.97, 35.71], [-4.71, 0.64, 34.93], [-1.91, 5.7, 34.93], [-4.61, 5.7, 33.93], [-3.51, 3.05, 33.93], [-5.14, 3.96, 33.15], [-5.57, 0.37, 33.15], [-1.84, 4.62, 32.39], [-3.78, 0.09, 32.39], [-6.46, 0.1, 31.39], [-4.52, 4.62, 31.39], [-6.13, 5.55, 30.61], [-2.72, 4.33, 30.64], [-2.81, 6.19, 29.88], [-4.77, 1.64, 29.83], [-3.61, 4.03, 28.9], [-5.47, 6.22, 28.86], [-7.13, 7.05, 28.05], [-3.62, 5.88, 28.15], [-4.56, 0.52, 27.29], [-1.91, 5.54, 27.41], [-2.64, 2.51, 38.98], [-0.66, 7.07, 38.98], [-3.01, 0.79, 38.22], [-9.63, 6.64, 38.22], [-10.5, 1.42, 37.48], [-0.92, 4.06, 37.48], [0.27, 6.5, 36.44], [-2.54, 1.42, 36.44], [-0.31, 4.75, 35.71], [-0.71, 1.18, 35.71], [-0.86, 3.03, 34.93], [-9.61, 0.91, 34.93], [-1.63, 0.91, 33.93], [0.34, 5.45, 33.93], [-1.29, 6.36, 33.15], [-1.72, 2.76, 33.15], [-8.65, 7.02, 32.38], [0.08, 2.49, 32.39], [-2.6, 2.49, 31.41], [-0.65, 7.05, 31.41], [-3.14, 0.77, 30.63], [-9.54, 6.77, 30.63], [-10.47, 1.44, 29.84], [-0.92, 4.05, 29.88], [0.18, 6.52, 28.92], [-2.48, 1.48, 28.88], [-4.12, 2.28, 28.1], [-0.68, 1.18, 28.11], [-0.56, 3.03, 27.24], [-9.7, 0.64, 27.18]], "largest_force_eV_per_A": 0.019}, "notes_on_the_results": {"warnings": ["Alone, the slab of IrF₃ carries a field, by which its bare levels were moved 0.19 eV.", "Alone, the slab of IrF₃ has states deep in its gap, as a face that isn't fully reconstructed does. Its bare levels, the dipole and the work may therefore be far from a real surface's, and so may the line-up where the crystals hardly bond.", "The joined cell has rearranged, moving an atom of F in IrF₃ by 2.9 Å, and another search could end elsewhere.", "Alone, the slab of IrF₃ has rearranged, moving an atom of F by 1.8 Å. Its bare levels are that slab's, and the work is measured against it.", "The method joins the film to the table's slab again only where under 0.5 J/m² of work is left, so this joined cell is the search's own, and may not be the lowest. A lower one would have a higher work, and could have another line-up and dipole.", "The comparison with measurements had each search's own bare slabs and joined cell, so it doesn't test a work that is found this way."]}, "run_times": ["structure search with the learned potential PET-MAD and D3 (218 atoms): 1,042 s on 16 vCPUs (AMD EPYC).", "r²SCAN+rVV10 potentials and edges of a bulk crystal in our DFT code (8 atoms): 5 s on 16 vCPUs (AMD EPYC).", "HSE06 band edges of a bulk crystal in our DFT code (8 atoms): 9 s on 16 vCPUs (AMD EPYC).", "r²SCAN+rVV10 relaxation of a slab in our DFT code, 5 runs (90 to 218 atoms): 125 to 541 s each on 16 vCPUs (AMD EPYC, Intel Xeon).", "r²SCAN+rVV10 single point of a slab in our DFT code, 2 runs (218 atoms): 432 to 452 s each on 60 vCPUs (Intel Xeon).", "r²SCAN+rVV10 single point of a slab in our DFT code, 3 runs (90 to 128 atoms): 133 to 252 s each on 16 vCPUs (AMD EPYC, Intel Xeon).", "r²SCAN+rVV10 single point of the table's slab in our DFT code (128 atoms): 556 s on 16 vCPUs (Intel Xeon).", "HSE06 band edges of IrF₃, at listed points and over the zone, in our DFT code (8 atoms): 14 s on 16 vCPUs (Intel Xeon)."]}